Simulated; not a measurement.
{"formula": "Nb6SnTe", "space_group": "Pm-3", "property": "orbital make-up of the electronic states", "method": {"name": "r²SCAN, with Löwdin's projections of the states", "program": "our DFT code", "known_error": "In our tests on 61 crystals, our DFT code and VASP agreed within 0.05 eV on a centre and 1 point on a share nine times in ten, but another choice of orbitals often changes a share by 10 to 60% of itself, and typically moves a centre by 0.1 eV, or by 0.3 for an early metal's d and 0.7 for a metal's p."}, "notes": ["Our DFT code projects the states on free atoms' orbitals, made orthogonal by Löwdin's method, and our own script averages over energy, so counts and shares are approximate.", "A shell's centre is the mean energy of the middle 80% of its filled states, over all its element's atoms, and its marks are the means around their 10% and 90% points. Its count includes its share of the bonds, so a formally empty shell has one too.", "Energies are from the Fermi level, and states are counted down to −17 eV. A shell may have gaps between its marks, so its centre is a mean and needn't be a level. Weight in a distant band can pull a mark far out, and the centre too.", "Densities of states are of both spins, and are converged to about 5%, except beside narrow peaks and in dips. Those at the Fermi level are averaged over about 0.1 eV, so beside a steep edge they take in its tail.", "The rest of the states lies in shells that aren't named, such as most elements' outer s, or in no orbital, as between the atoms. Most metals' empty p shells aren't projected on, so their neighbours' counts and shares take in part of that weight.", "These states are calculated without spin–orbit coupling, which would split Sn 5p and Te 5p."], "values": {"filled_shells": {"Nb 4d": {"electrons_per_atom": 4.4, "centre_eV": -1.85, "lower_mark_eV": -4.7, "upper_mark_eV": -0.4}, "Sn 5s": {"electrons_per_atom": 1.2, "centre_eV": -8.43, "lower_mark_eV": -8.8, "upper_mark_eV": -5.8}, "Sn 5p": {"electrons_per_atom": 2.8, "centre_eV": -3.2, "lower_mark_eV": -4.5, "upper_mark_eV": -1.1}, "Te 5s": {"electrons_per_atom": 1.5, "centre_eV": -13.31, "lower_mark_eV": -13.5, "upper_mark_eV": -10.7}, "Te 5p": {"electrons_per_atom": 3.9, "centre_eV": -5.5, "lower_mark_eV": -6.2, "upper_mark_eV": -2.6}}, "states_at_the_fermi_level_per_eV_per_atom": 0.32, "mean_states_per_eV_per_atom_in_ranges_from_the_fermi_level": {"−1.5 to 0 eV": 1.05, "−0.3 to 0 eV": 0.88, "0 to 0.3 eV": 0.28, "0 to 1.5 eV": 0.46}, "shares_at_the_fermi_level_percent": {"Nb 4d": 91, "Sn 5p": 2, "Te 5p": 1, "the rest": 6}, "states_at_the_fermi_level_per_eV_per_atom_of_its_element": {"Nb 4d": 0.39, "Sn 5s": 0.009, "Sn 5p": 0.051, "Te 5s": 0.003, "Te 5p": 0.026}}, "structure": {"cell": {"a": 5.284}, "sites": [["Nb", "6f", 0.2511, 0, 0.5], ["Sn", "1a", 0, 0, 0], ["Te", "1b", 0.5, 0.5, 0.5]], "relaxed_in": "r²SCAN", "starting_structure": "a guess, made by putting other elements into another crystal's structure, and relaxing or resizing it with learned potentials"}, "ground_state": {"method": "r²SCAN", "program": "our DFT code", "energy_above_hull_meV_per_atom": 0, "magnetic_order": "none"}, "notes_on_the_results": {"notes": ["Within 1.5 eV of the Fermi level the density of states, per eV and atom and averaged over about 0.1 eV, is highest (1.51) at −0.90 eV. It stays above half of that from −1.13 to −0.12 eV. Within 1.5 eV of the Fermi level it is lowest (0.27) at +0.10 eV."]}, "run_times": {"this_property": ["Our DFT code, r²SCAN single point with density of states (8 atoms, 7×7×7 k-mesh, 13×13×13 k-mesh for the density of states): 26 s on 4 vCPUs (AMD EPYC)."]}}